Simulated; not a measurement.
{"subject": "Diffusion of Ga along the coincidence interface of Rh(111) with O-terminated α-quartz SiO2(0001)", "series": ["Solutes and the host's own atoms diffusing along the coincidence interface of Rh(111) with O-terminated α-quartz SiO2(0001), in which the moving element changes", "Diffusion of Ga along interfaces of Rh (fcc), in which the liner or cap changes"], "method": "Plane-wave PAW r²SCAN, at a cutoff of 540 eV, with no spin–orbit coupling, zero-point energy, tunnelling or entropy. The periodic cell has 160 sites and one defect, 9.7 Å from its images. Its size is fixed, as are the atoms at its second interface, 14.8 Å away through the Rh and 11.1 Å on the other side. The perfect crystal's cell has 108 sites, and meshes that are about as dense. A learned potential proposed the defect's forms and the hops between them, some of several atoms at once, from 4.5 Å into the Rh, where heights are negative, to 1.0 Å beyond the interface. The guest wasn't tried on the sites of the SiO2 or inside that, where it may lie lower. An optimiser of ours then relaxed on r²SCAN's forces the forms that might be lowest, and the forms and saddles of the lowest routes, aiming at 0.03 eV/Å, on 6 k-points and with a Gaussian smearing of 0.25 eV. Those runs had no spin. It passed by those of the host's hops that the potential, corrected by the case's DFT results, put about 0.3 eV or more under their route's top. For some lesser hop it found only a path that stays under the route's top, and no saddle. Hops in which atoms pass from site to site in a ring round the cell were left out. Each relaxed hop was traced from end to end, in steps that move no atom by more than about 1 Å, so a short one may have no points but its ends and its top. No frequencies were calculated. Each energy is a single point on 28 k-points, with a search for lower electronic states, extrapolated from a smearing of 0.15 eV. There the program solves a few k-points and interpolates to the rest, and the search's trials take a coarser mesh. The other methods are such single points on r²SCAN's deciding structures, on 28 k-points, scaled to their own volume of Rh: PBEsol (510 eV, lengths × 0.9943) and RPBE (510 eV, lengths × 1.0142). Lengths, charges and moments are r²SCAN's. A route is a chain of hops that carries Ga on without end, at least partly along the named direction, and its migration barrier is its highest point over that defect's lowest form. A guest and its vacancy or extra atom travel together, within about half the cell's width, so routes on which they part are left out. Each activation energy counts from the lowest state in its own cell, so where the interface binds the mover it can have a higher one than the crystal and still carry more. An activation energy adds the cost of forming that defect from the lowest state of Ga in the same cell, with the host's atoms taken from or given to the perfect crystal.", "known_errors": "In random cases without a gap, a second search, twice as hard and on another potential, changed the easiest direction's value by 0.03 eV on average (2% of the mean value), and by over 0.1 eV in 4 of 32, and the other direction's by 0.02 eV on average (1% of the mean value), and by over 0.1 eV in 3 of 32. In tests, mostly of metals' grain boundaries, a new search in a cell of about twice the area changed the easiest direction's value by 0.15 eV on average (8% of the mean value), and by over 0.1 eV in 7 of 12, and the other direction's by 0.13 eV on average (6% of the mean value), and by over 0.1 eV in 3 of 11. One ordered boundary or interface at 0 K isn't a real one, which is more disordered and has many routes.", "lab_check": "This sort missed its lab check, of activation energies along wires' interfaces. Differences between liners or caps were off by 0.39 eV, or 128% of their measured size. Real liners and caps are often amorphous, and ours are crystals.", "clean_interface": {"method": "r²SCAN", "surface_cells_of_wire_and_partner": [13, 4], "angle_between_their_shortest_lattice_vectors_deg": 13.9, "wire_strain_percent": 0, "partner_principal_strains_percent": [-1.5, -1.5], "wire_thickness_A": 14.8, "partner_thickness_A": 11.1, "wire_atoms_in_a_full_layer": 13, "wire_atoms_added_at_the_interface": 1, "wires_outer_layers": [{"atoms": 1, "spacing_from_the_partners_first_layer_A": -0.61}, {"atoms": 13, "spacing_from_the_partners_first_layer_A": 1.71}], "pairs_across_the_interface": {"Rh-O": {"shortest_A": 1.97, "within_2.5_A": {"pairs_per_nm2": 20.9, "mean_A": 2.13}}, "Rh-Si": {"shortest_A": 2.73, "within_3.04_A": {"pairs_per_nm2": 3.7, "mean_A": 2.9}}}, "work_of_parting_one_layer_within_the_wire_J_m2": 4.72, "found_by": "learned potentials' searches over translations and the number of the wire's atoms, with the lowest forms relaxed in r²SCAN. The orientation and termination were chosen, and the interface was kept sharp."}, "in_the_perfect_crystal": [{"defect": "Ga on a site", "searched": {"PET-MAD": {"starts": 5, "forms": 1}, "r²SCAN": {"forms": 1}}, "forms": [{"form": "A", "Ga": {"neighbours_A": {"Rh": [2.69, 2.69, 2.69, 2.69, 2.69, 2.69, 2.69, 2.69, 2.69, 2.69, 2.69, 2.69]}, "next_atom_beyond_those_A": 3.79, "Voronoi_volume_A3": 13.7, "from_the_nearest_Rh_site_A": 0.0, "Bader_charge_e": 0.68}, "over_the_lowest_form_eV": {"r²SCAN": 0.0}}], "lowest_form_over_the_lowest_state_of_Ga_here_eV": {"r²SCAN": 0.0, "PBEsol": 0.0, "RPBE": 0.0}}, {"defect": "Ga in place of Rh, with one Rh vacancy", "searched": {"PET-MAD": {"starts": 20, "forms": 4, "paths": 8}, "r²SCAN": {"forms": 3, "paths": 2}}, "forms": [{"form": "A", "Ga": {"neighbours_A": {"Rh": [2.63, 2.63, 2.63, 2.63, 2.68, 2.68, 2.73, 2.73, 2.73, 2.73, 2.77]}, "next_atom_beyond_those_A": 3.7, "Voronoi_volume_A3": 14.8, "from_the_nearest_Rh_site_A": 0.09, "Bader_charge_e": 0.65}, "emptiest_Rh_site_before_it_was_emptied": {"neighbours_A": {"Rh": [2.69, 2.69, 2.69, 2.69, 2.69, 2.69, 2.69, 2.69, 2.69, 2.69, 2.69, 2.69]}, "next_atom_beyond_those_A": 3.8, "Voronoi_volume_A3": 13.7}, "nearest_atom_to_that_site_now_A": 2.59, "Ga_to_that_A": 2.59, "over_the_lowest_form_eV": {"r²SCAN": 0.0}}, {"form": "B", "Ga": {"neighbours_A": {"Rh": [2.67, 2.67, 2.67, 2.67, 2.69, 2.69, 2.7, 2.7, 2.7, 2.7, 2.7, 2.74]}, "next_atom_beyond_those_A": 3.77, "Voronoi_volume_A3": 13.8, "from_the_nearest_Rh_site_A": 0.04, "Bader_charge_e": 0.69}, "emptiest_Rh_site_before_it_was_emptied": {"neighbours_A": {"Rh": [2.69, 2.69, 2.69, 2.69, 2.69, 2.69, 2.69, 2.69, 2.69, 2.69, 2.69, 2.69]}, "next_atom_beyond_those_A": 3.8, "Voronoi_volume_A3": 13.7}, "nearest_atom_to_that_site_now_A": 2.63, "Ga_to_that_A": 5.34, "over_the_lowest_form_eV": {"r²SCAN": 0.05}}], "lowest_form_over_the_lowest_state_of_Ga_here_eV": {"r²SCAN": 1.72, "PBEsol": 1.93, "RPBE": 1.6}, "main_hops": [{"hop": 1, "between_forms": ["A", "A"], "atoms_that_move_A": [["Ga", 2.5]], "Ga_at_the_top": {"neighbours_A": {"Rh": [2.4, 2.41, 2.41, 2.41]}, "next_atom_beyond_those_A": 2.94, "Voronoi_volume_A3": 17.0, "Bader_charge_e": 0.72}, "top_over_its_two_ends_eV": {"r²SCAN": [0.58, 0.58]}, "top_over_the_lowest_form_eV": {"r²SCAN": 0.58}}, {"hop": 2, "between_forms": ["A", "A"], "atoms_that_move_A": [["Rh", 2.63]], "Rh_at_the_top": {"neighbours_A": {"Ga": [2.41], "Rh": [2.45, 2.48, 2.55, 2.82, 2.82, 3.03, 3.03]}, "next_atom_beyond_those_A": 3.42, "Voronoi_volume_A3": 17.3, "Bader_charge_e": -0.05}, "top_over_its_two_ends_eV": {"r²SCAN": [1.64, 1.64]}, "top_over_the_lowest_form_eV": {"r²SCAN": 1.64}}], "lowest_route_in_any_direction": {"hops_in_a_repeat": 4, "repeat_A": 2.69, "highest_hop": 2, "migration_barrier_eV": {"r²SCAN": 1.64, "PBEsol": 1.78, "RPBE": 1.54}}}, {"defect": "Ga as an interstitial, or on a site beside an interstitial Rh atom", "not_calculated": "The learned potential put this defect's forms, and any routes that it found, over 1 eV above another's."}], "at_the_interface": [{"defect": "Ga on a site", "searched": {"PET-MAD": {"starts": 42, "forms": 28}, "r²SCAN": {"forms": 10}}, "forms": [{"form": "A", "Ga": {"height_A": 1.14, "neighbours_A": {"O": [1.8, 1.87, 1.9]}, "next_atom_beyond_those_A": 2.41, "Voronoi_volume_A3": 11.3, "from_the_nearest_Rh_site_A": 0.45, "Bader_charge_e": 1.72}, "host_atoms_well_off_their_sites": 4, "over_the_lowest_form_eV": {"r²SCAN": 0.0}}], "lowest_form_over_the_lowest_state_of_Ga_here_eV": {"r²SCAN": 0.0, "PBEsol": 0.0, "RPBE": 0.0}}, {"defect": "Ga in place of Rh, with one Rh vacancy", "searched": {"PET-MAD": {"starts": 292, "forms": 339, "paths": 469}, "r²SCAN": {"forms": 37, "paths": 26, "further_tops_looked_at": 26}}, "forms": [{"form": "A", "Ga": {"height_A": -0.86, "neighbours_A": {"O": [1.88]}, "next_atom_beyond_those_A": 2.58, "Voronoi_volume_A3": 13.0, "from_the_nearest_Rh_site_A": 0.21, "Bader_charge_e": 0.98}, "emptiest_Rh_site_before_it_was_emptied": {"height_A": 1.38, "neighbours_A": {"O": [1.97, 2.06, 2.07, 2.1]}, "next_atom_beyond_those_A": 2.46, "Voronoi_volume_A3": 12.4}, "nearest_atom_to_that_site_now_A": 1.74, "Ga_to_that_A": 3.71, "host_atoms_well_off_their_sites": 1, "over_the_lowest_form_eV": {"r²SCAN": 0.0}}, {"form": "B", "Ga": {"height_A": -0.8, "neighbours_A": {"O": [1.82]}, "next_atom_beyond_those_A": 2.59, "Voronoi_volume_A3": 14.0, "from_the_nearest_Rh_site_A": 0.12, "Bader_charge_e": 0.98}, "emptiest_Rh_site_before_it_was_emptied": {"height_A": -0.91, "neighbours_A": {"O": [2.27], "Rh": [2.61, 2.64, 2.65, 2.65, 2.69, 2.7, 2.74, 2.77, 2.79]}, "next_atom_beyond_those_A": 3.1, "Voronoi_volume_A3": 14.9}, "nearest_atom_to_that_site_now_A": 2.54, "Ga_to_that_A": 2.64, "over_the_lowest_form_eV": {"r²SCAN": 0.43}}, {"form": "C", "Ga": {"height_A": -0.87, "neighbours_A": {"O": [1.88]}, "next_atom_beyond_those_A": 2.51, "Voronoi_volume_A3": 14.6, "from_the_nearest_Rh_site_A": 0.17, "Bader_charge_e": 0.97}, "emptiest_Rh_site_before_it_was_emptied": {"height_A": -0.93, "neighbours_A": {"O": [2.0]}, "next_atom_beyond_those_A": 2.62, "Voronoi_volume_A3": 13.0}, "nearest_atom_to_that_site_now_A": 1.95, "Ga_to_that_A": 2.83, "over_the_lowest_form_eV": {"r²SCAN": 1.03}}, {"form": "D", "Ga": {"height_A": -0.77, "neighbours_A": {"O": [1.86]}, "next_atom_beyond_those_A": 2.63, "Voronoi_volume_A3": 13.6, "from_the_nearest_Rh_site_A": 0.18, "Bader_charge_e": 1.0}, "emptiest_Rh_site_before_it_was_emptied": {"height_A": -0.92, "neighbours_A": {"O": [2.01]}, "next_atom_beyond_those_A": 2.61, "Voronoi_volume_A3": 13.8}, "nearest_atom_to_that_site_now_A": 1.81, "Ga_to_that_A": 2.72, "over_the_lowest_form_eV": {"r²SCAN": 1.24}}, {"form": "E", "Ga": {"height_A": -0.75, "neighbours_A": {"O": [1.84]}, "next_atom_beyond_those_A": 2.58, "Voronoi_volume_A3": 13.7, "from_the_nearest_Rh_site_A": 0.21, "Bader_charge_e": 1.0, "moment_muB": -0.0}, "emptiest_Rh_site_before_it_was_emptied": {"height_A": -0.93, "neighbours_A": {"O": [2.0]}, "next_atom_beyond_those_A": 2.62, "Voronoi_volume_A3": 13.0}, "nearest_atom_to_that_site_now_A": 1.66, "Ga_to_that_A": 2.85, "host_atoms_well_off_their_sites": 2, "over_the_lowest_form_eV": {"r²SCAN": 1.28}}], "main_hops": [{"hop": 1, "between_forms": ["C", "D"], "atoms_that_move_A": [["Ga", 2.81]], "Ga_at_the_top": {"height_A": -0.82, "neighbours_A": {"O": [1.88]}, "next_atom_beyond_those_A": 2.38, "Voronoi_volume_A3": 15.9, "Bader_charge_e": 1.04}, "top_over_its_two_ends_eV": {"r²SCAN": [0.91, 0.7]}, "top_over_the_lowest_form_eV": {"r²SCAN": 1.93}}, {"hop": 2, "between_forms": ["one that isn't listed", "D"], "atoms_that_move_A": [["Rh", 2.47], ["O", 0.83]], "Rh_at_the_top": {"height_A": -1.02, "neighbours_A": {"O": [1.97]}, "next_atom_beyond_those_A": 2.45, "Voronoi_volume_A3": 16.5, "Bader_charge_e": 0.2}, "top_over_the_lowest_form_eV": {"r²SCAN": 2.0}}, {"hop": 3, "between_forms": ["one that isn't listed", "one that isn't listed"], "atoms_that_move_A": [["Rh", 2.78], ["O", 0.83]], "Rh_at_the_top": {"height_A": -1.08, "neighbours_A": {"O": [2.14], "Rh": [2.43, 2.64, 2.67, 2.7], "Ga": [2.45]}, "next_atom_beyond_those_A": 2.99, "Voronoi_volume_A3": 16.6, "Bader_charge_e": 0.15}, "top_over_the_lowest_form_eV": {"r²SCAN": 2.01}}, {"hop": 4, "between_forms": ["E", "B"], "atoms_that_move_A": [["Rh", 2.63], ["O", 1.06]], "Rh_at_the_top": {"height_A": -0.93, "neighbours_A": {"O": [2.06, 2.29], "Ga": [2.42], "Rh": [2.47, 2.64, 2.7, 2.78], "Si": [2.75]}, "next_atom_beyond_those_A": 3.36, "Voronoi_volume_A3": 15.9, "Bader_charge_e": 0.27}, "top_over_its_two_ends_eV": {"r²SCAN": [0.79, 1.64]}, "top_over_the_lowest_form_eV": {"r²SCAN": 2.07}}], "lowest_route_along_[-101]": {"hops_in_a_repeat": 33, "repeat_A": {"[-101]": 6.72, "[1-21]": 6.98}, "highest_hop": 4, "migration_barrier_eV": {"r²SCAN": 2.07, "PBEsol": 2.77, "RPBE": 2.42}}, "lowest_route_along_[1-21]": {"hops_in_a_repeat": 33, "repeat_A": {"[-101]": 6.72, "[1-21]": 6.98}, "highest_hop": 4, "migration_barrier_eV": {"r²SCAN": 2.07, "PBEsol": 2.77, "RPBE": 2.42}}}, {"defect": "Ga as an interstitial, or on a site beside an interstitial Rh atom", "searched": {"PET-MAD": {"starts": 321, "forms": 128, "paths": 375}, "r²SCAN": {"forms": 13, "paths": 6, "further_tops_looked_at": 23}}, "forms": [{"form": "A", "Ga": {"height_A": 1.02, "neighbours_A": {"O": [1.85, 1.86, 1.98]}, "next_atom_beyond_those_A": 2.37, "Voronoi_volume_A3": 11.4, "from_the_nearest_Rh_site_A": 2.31, "Bader_charge_e": 1.5}, "host_atoms_well_off_their_sites": 2, "over_the_lowest_form_eV": {"r²SCAN": 0.0}}, {"form": "B", "Ga": {"height_A": 1.05, "neighbours_A": {"O": [1.84, 1.85, 2.02, 2.08]}, "next_atom_beyond_those_A": 2.46, "Voronoi_volume_A3": 10.5, "from_the_nearest_Rh_site_A": 2.36, "Bader_charge_e": 1.7}, "over_the_lowest_form_eV": {"r²SCAN": 0.61}}, {"form": "C", "Ga": {"height_A": 0.86, "neighbours_A": {"O": [1.79, 1.93, 2.13]}, "next_atom_beyond_those_A": 2.39, "Voronoi_volume_A3": 11.0, "from_the_nearest_Rh_site_A": 2.19, "Bader_charge_e": 1.45}, "host_atoms_well_off_their_sites": 3, "over_the_lowest_form_eV": {"r²SCAN": 0.68}}], "lowest_form_over_the_lowest_state_of_Ga_here_eV": {"r²SCAN": 0.2, "PBEsol": 0.4, "RPBE": 0.68}, "main_hops": [{"hop": 1, "between_forms": ["B", "C"], "atoms_that_move_A": [["Ga", 2.42], ["O", 0.97]], "Ga_at_the_top": {"height_A": 0.98, "neighbours_A": {"O": [1.8, 1.83]}, "next_atom_beyond_those_A": 2.27, "Voronoi_volume_A3": 12.6, "Bader_charge_e": 1.52}, "top_over_its_two_ends_eV": {"r²SCAN": [0.95, 0.88]}, "top_over_the_lowest_form_eV": {"r²SCAN": 1.56}}], "lowest_route_along_[-101]": {"hops_in_a_repeat": 6, "repeat_A": {"[-101]": 9.41, "[1-21]": 2.33}, "highest_hop": 1, "migration_barrier_eV": {"r²SCAN": 1.56, "PBEsol": 1.6, "RPBE": 1.33}}, "lowest_route_along_[1-21]": {"hops_in_a_repeat": 6, "repeat_A": {"[-101]": 9.41, "[1-21]": 2.33}, "highest_hop": 1, "migration_barrier_eV": {"r²SCAN": 1.56, "PBEsol": 1.6, "RPBE": 1.33}}}], "result": {"in the perfect crystal": {"carried_in_r²SCAN_by": "Ga in place of Rh, with one Rh vacancy", "activation_energy_eV": {"r²SCAN": 3.37, "PBEsol": 3.71, "RPBE": 3.13}}, "along [-101]": {"carried_in_r²SCAN_by": "Ga as an interstitial, or on a site beside an interstitial Rh atom", "activation_energy_eV": {"r²SCAN": 1.75, "PBEsol": 2.0, "RPBE": 2.01}}, "along [1-21]": {"carried_in_r²SCAN_by": "Ga as an interstitial, or on a site beside an interstitial Rh atom", "activation_energy_eV": {"r²SCAN": 1.75, "PBEsol": 2.0, "RPBE": 2.01}}, "segregation_energy_eV_negative_if_bound": {"r²SCAN": -0.86, "PBEsol": -0.83, "RPBE": -1.13}, "easiest_top_over_the_lowest_state_in_the_perfect_crystal_eV": {"r²SCAN": 0.89, "PBEsol": 1.17, "RPBE": 0.88}, "easiest_direction_less_the_perfect_crystal_eV": {"r²SCAN": -1.61, "PBEsol": -1.71, "RPBE": -1.13}, "agreement": "The methods agree on the sign. In r²SCAN, PBEsol and RPBE the activation energy is lower along the interface. They span 0.58 eV, or 34% of the largest.", "with_the_segregation_energy_counted": {"about": "That difference plus the segregation energy is the change in the activation energy of the flux of Ga, while it's dilute and in equilibrium with the perfect crystal. A strongly bound one soon fills its sites, and then gains less.", "easiest_direction_less_the_perfect_crystal_eV": {"r²SCAN": -2.48, "PBEsol": -2.54, "RPBE": -2.26}, "agreement": "The methods agree on the sign. In r²SCAN, PBEsol and RPBE that flux has a lower activation energy along the interface. They span 0.28 eV, or 11% of the largest."}, "log10_rates": {"about": "The common logarithm of (kT/h) exp(−E/kT), per second, with that activation energy as E. The prefactor is assumed, and entropies and correlation are left out, so it may be off by a few powers of ten.", "at_100_C": {"easiest direction": {"r²SCAN": -10.7, "PBEsol": -14.1, "RPBE": -14.3, "spread": 3.6}, "perfect crystal": {"r²SCAN": -32.6, "PBEsol": -37.2, "RPBE": -29.4, "spread": 7.8}}, "at_400_C": {"easiest direction": {"r²SCAN": 0.0, "PBEsol": -1.8, "RPBE": -1.9, "spread": 1.9}, "perfect crystal": {"r²SCAN": -12.1, "PBEsol": -14.6, "RPBE": -10.3, "spread": 4.3}}}}, "structures": {"of": "Ga as an interstitial, or on a site beside an interstitial Rh atom, at the interface, relaxed in r²SCAN", "cell_A": [[9.4058, 2.3273, 0.0], [-6.7184, 6.982, 0.0], [1.2485, 0.1723, 25.9086]], "interface_at_z_A": 12.95, "symbols": "Si Si Si Si O O O O O O O O Rh Rh Rh Rh Rh Rh Rh Rh Rh Rh Rh Rh Rh O O O O O O O O Si Si Si Si O O O O O O O O Si Si Si Si O O O O O O O O Si Si Si Si O O O O O O O O Si Si Si Si O O O O O O O O Rh Rh Rh Rh Rh Rh Rh Rh Rh Rh Rh Rh Rh Rh Rh Rh Rh Rh Rh Rh Rh Rh Rh Rh Rh Rh Rh Rh Rh Rh Rh Rh Rh Rh Rh Rh Rh Rh Rh Rh Rh Rh Rh Rh Rh Rh Rh Rh Rh Rh Rh Rh Rh Rh Rh Rh Rh Rh Rh Rh Rh Rh Rh Rh Rh Rh Rh Rh Rh Rh Rh Rh Rh Rh Rh Rh Rh Rh Rh Ga", "lowest_form_A": [[6.76, 2.8, 22.11], [3.54, 5.82, 22.06], [2.09, 1.31, 22.21], [-1.37, 5.14, 22.06], [6.55, 1.61, 23.21], [3.37, 4.38, 22.75], [-4.51, 6.91, 23.08], [-1.42, 3.8, 22.94], [-1.53, 6.42, 23.09], [1.36, 2.38, 23.24], [3.61, 6.9, 23.31], [6.4, 4.16, 22.87], [-2.98, 6.44, 24.56], [2.43, 1.87, 24.94], [1.06, 4.14, 24.84], [-0.33, 6.39, 24.82], [5.12, 1.81, 24.82], [3.71, 4.15, 24.73], [2.33, 6.46, 24.86], [1.05, 8.77, 24.84], [6.4, 4.16, 24.82], [5.03, 6.44, 24.83], [3.72, 8.83, 24.82], [-0.25, 1.8, 24.83], [-1.66, 4.07, 24.86], [4.81, 1.48, 13.8], [0.61, 4.27, 14.09], [9.44, 1.72, 14.02], [5.47, 5.85, 13.61], [0.23, 6.85, 14.21], [3.2, 3.41, 14.65], [-3.82, 6.12, 14.22], [8.16, 4.12, 14.04], [0.92, 5.61, 14.98], [4.32, 2.38, 15.11], [-3.7, 4.59, 14.81], [8.98, 3.01, 14.85], [5.64, 3.03, 15.74], [2.45, 6.0, 15.32], [0.99, 1.53, 15.44], [-2.11, 4.72, 15.38], [0.28, 5.18, 16.41], [3.58, 1.34, 16.15], [4.88, 6.44, 16.1], [8.22, 2.57, 16.21], [6.74, 2.53, 16.82], [3.4, 6.01, 16.62], [2.06, 1.3, 16.71], [-1.21, 4.73, 16.79], [-0.39, 8.02, 17.27], [3.39, 4.57, 17.36], [-4.98, 6.85, 17.31], [-1.27, 3.24, 17.37], [-1.71, 5.84, 17.86], [1.86, 2.48, 17.78], [2.94, 7.08, 17.74], [6.66, 3.51, 18.09], [-1.02, 7.18, 18.49], [2.55, 3.77, 18.48], [3.63, 8.35, 18.45], [7.32, 4.88, 18.6], [-2.2, 7.96, 19.25], [1.38, 4.63, 19.14], [9.19, 2.26, 19.12], [6.16, 5.89, 19.02], [0.2, 6.9, 19.52], [3.57, 3.36, 19.65], [4.7, 7.96, 19.58], [-1.06, 2.29, 19.82], [1.04, 5.74, 20.27], [4.36, 2.15, 20.37], [5.69, 6.86, 20.21], [9.1, 3.29, 20.36], [5.83, 2.62, 20.81], [2.38, 6.27, 21.0], [1.19, 1.28, 20.87], [-2.46, 5.28, 20.88], [0.1, 5.13, 21.41], [3.57, 1.65, 21.68], [4.93, 5.97, 21.28], [8.29, 2.67, 21.6], [-2.91, 5.53, 1.04], [2.52, 0.88, 1.04], [1.17, 3.22, 1.1], [-0.2, 5.52, 1.03], [-1.53, 7.85, 1.11], [3.84, 3.21, 1.03], [2.5, 5.53, 1.11], [1.17, 7.88, 1.04], [6.53, 3.22, 1.03], [5.16, 5.54, 1.04], [3.86, 7.87, 1.05], [-0.18, 0.86, 1.1], [-1.54, 3.21, 1.1], [-1.52, 4.75, 3.26], [-2.85, 7.08, 3.27], [2.52, 2.42, 3.24], [1.17, 4.76, 3.25], [-0.18, 7.07, 3.24], [5.21, 2.42, 3.26], [3.86, 4.74, 3.24], [2.52, 7.07, 3.28], [7.89, 2.42, 3.23], [6.55, 4.74, 3.25], [-4.21, 4.76, 3.22], [-5.54, 7.08, 3.24], [-0.17, 2.42, 3.26], [-0.16, 3.99, 5.44], [-1.5, 6.31, 5.44], [3.87, 1.65, 5.45], [2.53, 3.98, 5.44], [1.19, 6.32, 5.44], [6.56, 1.66, 5.44], [5.22, 3.98, 5.44], [3.87, 6.31, 5.44], [2.53, 8.64, 5.45], [7.91, 3.98, 5.44], [-2.85, 3.98, 5.43], [-4.19, 6.31, 5.44], [1.19, 1.65, 5.44], [1.19, 3.23, 7.62], [-0.13, 5.56, 7.62], [-1.48, 7.87, 7.65], [3.89, 3.22, 7.63], [2.54, 5.54, 7.65], [1.21, 7.88, 7.63], [6.58, 3.21, 7.64], [5.24, 5.55, 7.61], [3.88, 7.86, 7.64], [-0.14, 0.89, 7.64], [-1.48, 3.22, 7.64], [-2.83, 5.54, 7.63], [2.54, 0.89, 7.64], [2.58, 2.44, 9.8], [1.22, 4.79, 9.82], [-0.13, 7.1, 9.8], [5.26, 2.47, 9.81], [3.92, 4.79, 9.77], [2.57, 7.09, 9.9], [7.95, 2.44, 9.86], [6.62, 4.76, 9.8], [5.25, 7.1, 9.79], [-5.5, 7.06, 9.83], [-0.13, 2.45, 9.82], [-1.47, 4.75, 9.83], [-2.83, 7.09, 9.8], [3.92, 1.71, 11.94], [2.62, 4.05, 11.9], [1.18, 6.41, 12.03], [6.58, 1.72, 11.95], [5.28, 4.01, 11.92], [3.92, 6.34, 11.99], [2.59, 8.67, 12.04], [7.98, 4.02, 12.04], [-2.78, 4.0, 11.93], [-4.16, 6.34, 12.06], [1.26, 1.68, 11.88], [-0.09, 4.06, 12.0], [-1.49, 6.31, 11.89], [-1.81, 6.55, 14.33], [1.62, 2.72, 13.98]], "top_of_the_easiest_route_A": [[6.76, 2.8, 22.11], [3.54, 5.82, 22.06], [2.09, 1.31, 22.21], [-1.37, 5.14, 22.06], [6.55, 1.61, 23.21], [3.37, 4.38, 22.75], [-4.51, 6.91, 23.08], [-1.42, 3.8, 22.94], [-1.53, 6.42, 23.09], [1.36, 2.38, 23.24], [3.61, 6.9, 23.31], [6.4, 4.16, 22.87], [-2.98, 6.44, 24.56], [2.43, 1.87, 24.94], [1.06, 4.14, 24.84], [-0.33, 6.39, 24.82], [5.12, 1.81, 24.82], [3.71, 4.15, 24.73], [2.33, 6.46, 24.86], [1.05, 8.77, 24.84], [6.4, 4.16, 24.82], [5.03, 6.44, 24.83], [3.72, 8.83, 24.82], [-0.25, 1.8, 24.83], [-1.66, 4.07, 24.86], [4.75, 1.46, 13.78], [1.22, 4.2, 13.73], [9.53, 1.84, 13.94], [5.91, 6.05, 14.0], [0.36, 6.68, 14.12], [3.71, 3.69, 14.8], [-3.73, 6.3, 14.39], [8.14, 4.14, 14.03], [1.2, 5.44, 14.8], [4.4, 2.3, 15.17], [-3.55, 4.87, 15.13], [9.12, 3.14, 14.82], [5.87, 2.86, 15.63], [2.62, 6.06, 15.28], [1.06, 1.58, 15.39], [-1.98, 4.93, 15.63], [0.52, 4.94, 16.19], [3.6, 1.43, 16.24], [4.94, 6.6, 16.3], [8.4, 2.6, 16.2], [6.93, 2.52, 16.82], [3.43, 6.12, 16.68], [2.02, 1.41, 16.67], [-0.91, 4.72, 16.87], [-0.21, 8.04, 17.32], [3.44, 4.7, 17.44], [-4.93, 6.97, 17.37], [-1.12, 3.24, 17.43], [-1.29, 5.81, 18.0], [1.83, 2.6, 17.74], [2.89, 7.21, 17.72], [6.71, 3.58, 18.01], [-0.85, 7.26, 18.58], [2.55, 3.84, 18.49], [3.64, 8.45, 18.45], [7.37, 4.93, 18.6], [-2.13, 7.99, 19.22], [1.38, 4.75, 19.12], [9.18, 2.33, 19.12], [6.19, 5.94, 18.98], [0.3, 7.09, 19.69], [3.53, 3.36, 19.66], [4.67, 7.97, 19.58], [-1.11, 2.32, 19.89], [1.05, 5.8, 20.31], [4.36, 2.16, 20.36], [5.68, 6.88, 20.2], [9.09, 3.32, 20.39], [5.82, 2.66, 20.81], [2.39, 6.3, 21.04], [1.18, 1.3, 20.87], [-2.48, 5.29, 20.9], [0.09, 5.13, 21.39], [3.57, 1.63, 21.66], [4.92, 5.95, 21.25], [8.29, 2.66, 21.62], [-2.92, 5.53, 1.04], [2.51, 0.88, 1.03], [1.16, 3.22, 1.1], [-0.22, 5.52, 1.02], [-1.55, 7.84, 1.1], [3.82, 3.21, 1.03], [2.48, 5.53, 1.1], [1.15, 7.87, 1.04], [6.52, 3.22, 1.03], [5.14, 5.54, 1.04], [3.84, 7.87, 1.05], [-0.19, 0.86, 1.1], [-1.56, 3.21, 1.09], [-1.56, 4.74, 3.26], [-2.88, 7.07, 3.26], [2.48, 2.42, 3.23], [1.14, 4.76, 3.25], [-0.21, 7.07, 3.24], [5.17, 2.42, 3.25], [3.83, 4.74, 3.24], [2.48, 7.07, 3.27], [7.86, 2.42, 3.23], [6.52, 4.74, 3.24], [-4.24, 4.76, 3.22], [-5.58, 7.07, 3.24], [-0.2, 2.42, 3.25], [-0.21, 3.98, 5.43], [-1.55, 6.3, 5.43], [3.82, 1.65, 5.43], [2.48, 3.98, 5.42], [1.14, 6.32, 5.44], [6.51, 1.66, 5.43], [5.17, 3.98, 5.43], [3.82, 6.31, 5.43], [2.48, 8.64, 5.44], [7.86, 3.98, 5.43], [-2.9, 3.98, 5.43], [-4.24, 6.3, 5.44], [1.14, 1.65, 5.43], [1.13, 3.22, 7.61], [-0.2, 5.54, 7.62], [-1.56, 7.84, 7.6], [3.81, 3.22, 7.62], [2.47, 5.54, 7.62], [1.14, 7.87, 7.63], [6.52, 3.21, 7.61], [5.17, 5.55, 7.6], [3.82, 7.87, 7.64], [-0.2, 0.89, 7.64], [-1.54, 3.21, 7.62], [-2.9, 5.53, 7.63], [2.47, 0.89, 7.63], [2.5, 2.45, 9.82], [1.13, 4.79, 9.81], [-0.22, 7.1, 9.78], [5.17, 2.4, 9.71], [3.77, 4.79, 9.77], [2.45, 7.11, 9.84], [7.86, 2.45, 9.84], [6.56, 4.78, 9.76], [5.17, 7.1, 9.8], [-5.58, 7.09, 9.85], [-0.2, 2.45, 9.82], [-1.54, 4.74, 9.84], [-2.91, 7.08, 9.79], [3.83, 1.7, 11.92], [2.47, 4.06, 12.02], [1.07, 6.44, 12.02], [6.48, 1.72, 11.92], [3.8, 6.34, 11.91], [2.51, 8.67, 12.01], [7.88, 4.03, 12.03], [-2.89, 4.0, 11.95], [-4.23, 6.33, 12.07], [1.18, 1.69, 11.93], [-0.16, 4.05, 12.03], [-1.58, 6.32, 11.89], [-1.68, 6.57, 14.34], [5.18, 3.98, 11.71], [5.14, 4.42, 13.94]]}, "run_times": ["search for forms and paths on the learned potential PET-MAD, 33 runs (107 to 161 atoms): 1 to 2,832 s each on 8 vCPUs (AMD EPYC, AMD EPYC 9755, Intel Xeon).", "search for forms and paths on the learned potential PET-MAD, 3 runs (159 to 161 atoms): 19 to 12,396 s each on 16 vCPUs (AMD EPYC, Intel Xeon, Intel Xeon 6975P-C).", "force constants on the learned potential PET-MAD, from which DFT's optimiser starts, 34 runs (159 to 161 atoms): 48 to 258 s each on 8 vCPUs (AMD EPYC, AMD EPYC 9755, Intel Xeon).", "r²SCAN relaxations of forms, paths and saddles in the DFT code, 48 runs (159 to 161 atoms): 14 to 251 s each on one H100.", "r²SCAN single point, with a search for lower electronic states, in the DFT code, 20 runs (107 to 161 atoms): 40 to 111 s each on one H100.", "PBEsol stresses of the perfect crystal, for its lattice, in the DFT code (1 atoms): 6 s on 16 vCPUs (AMD EPYC).", "PBEsol single point, with a search for lower electronic states, in the DFT code, 11 runs (107 to 161 atoms): 22 to 33 s each on one H100.", "RPBE stresses of the perfect crystal, for its lattice, in the DFT code (1 atoms): 5 s on 16 vCPUs (AMD EPYC).", "RPBE single point, with a search for lower electronic states, in the DFT code, 10 runs (107 to 161 atoms): 24 to 34 s each on one H100.", "RPBE single point, with a search for lower electronic states, in the DFT code (160 atoms): 27 s on one H200.", "r²SCAN relaxations of forms, paths and saddles in the DFT code, 5 runs (107 to 108 atoms): 347 to 738 s each on 8 vCPUs (AMD EPYC 9755).", "r²SCAN single point, with a search for lower electronic states, in the DFT code (108 atoms): 37 s on one H200."]}